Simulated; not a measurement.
{"formula": "KNa3TcO5", "space_group": "C2/m", "property": "altermagnetism and spin splitting", "method": {"name": "r²SCAN", "program": "dft", "known_error": "Its classing of a given order agreed with a second analysis for all 137 antiferromagnets in our tests, so it is as sure as the calculated order and structure."}, "notes": ["In the calculated order, spins are opposed in all of the Tc–Tc pairs at 5.16 Å and in none at 5.52 Å. The real crystal's pattern can be another.", "The remaining notes are on the crystal's structure and ground state.", "r²SCAN can choose the wrong magnetic order, or give one to a crystal that really has none."], "caution": "The crystal's structure or ground state is in some doubt; see the notes after the results.", "structure": {"cell": {"a": 8.924, "b": 7.449, "c": 8.945, "beta": 103.99}, "sites": [["K", "4g", 0, 0.2491, 0], ["Na", "4i", 0.3129, 0, 0.2343], ["Na", "8j", 0.0967, 0.2432, 0.3864], ["Tc", "4i", 0.1936, 0, 0.7656], ["O", "4i", 0.023, 0, 0.2391], ["O", "4i", 0.2474, 0, 0.969], ["O", "4i", 0.4048, 0, 0.7498], ["O", "8j", 0.1649, 0.2135, 0.6572]], "relaxed_in": "r²SCAN", "starting_structure": "a guess, made by putting other elements into another crystal's structure, and relaxing or resizing it with learned potentials"}, "values": {"is_altermagnet": false, "largest_spin_moment_within_a_sphere_μB": 0.44}, "ground_state": {"method": "r²SCAN", "program": "dft", "energy_above_hull_meV_per_atom": 0, "magnetic_order": "antiferromagnetic"}, "notes_on_the_results": {"notes": ["It isn't an altermagnet, since a translation takes one spin's atoms to the other's, which makes the two spins' bands the same at every k-point. None of the orders that were searched is one.", "The remaining notes are on the crystal's structure and ground state.", "Without a U, the gap in r²SCAN of a compound with moments on an open d shell can be several times too narrow."]}}